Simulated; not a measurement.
{"formula": "Co3Ta2Se8", "space_group": "Pbam", "property": "Bader charges", "method": {"name": "r²SCAN, with Bader's analysis of the density", "program": "our DFT code", "known_error": "In our tests on over 100 crystals, our DFT code's and VASP's mean charges of an element differed by 0.01 e in the median, and by about 0.3 e at most, in perchlorates, where our DFT code's match a calculation with all the electrons."}, "notes": ["Sites are numbered by element in the order of the structure's list, and are given only where an element's atoms differ by 0.05 e or more.", "A Bader charge is not an oxidation state: in a salt it's usually smaller, and in an alloy it also counts how the atoms share the space.", "Our own script averages the atoms' charges, and gives any maximum of the density on a bond between two like atoms of a non-metal or metalloid to those atoms.", "Electrons between the atoms, as in an electride, count as an atom's unless the density has a maximum there.", "The values leave out spin–orbit coupling.", "The remaining notes are on the crystal's structure and ground state.", "Without a U, r²SCAN can turn an insulating sulfide or selenide with moments into a metal, as r²SCAN did GaV₄S₈ in our tests, though most such metals had no gap in HSE06 either.", "r²SCAN can give a metal moments that are too large, or that the real one lacks, and can choose the wrong order."], "values": {"mean_charges_e": {"Co": 0.48, "Ta": 1.71, "Se": -0.61}, "charges_of_unlike_sites_e": {"Se1": -0.72, "Se2": -0.69, "Se3": -0.51, "Se4": -0.51}, "mean_basin_volumes_Å3": {"Co": 12.2, "Ta": 13.2, "Se": 27.1}}, "structure": {"cell": {"a": 10.891, "b": 15.095, "c": 3.42}, "sites": [["Co", "2a", 0, 0, 0], ["Co", "4g", 0.1482, 0.27, 0], ["Ta", "4h", 0.1892, 0.8746, 0.5], ["Se", "4g", 0.0132, 0.8446, 0], ["Se", "4g", 0.2143, 1.002, 0], ["Se", "4h", 0.076, 0.3646, 0.5], ["Se", "4h", 0.2276, 0.7087, 0.5]], "relaxed_in": "r²SCAN", "starting_structure": "a guess, made by putting other elements into another crystal's structure, and relaxing or resizing it with learned potentials"}, "ground_state": {"method": "r²SCAN", "program": "our DFT code", "energy_above_hull_meV_per_atom": 49, "magnetic_order": "ferromagnetic"}, "run_times": {"this_property": ["Our DFT code, r²SCAN single point with Bader charges (26 atoms, 192 k-points, spin-polarised): 16 min on 16 vCPUs (Intel Xeon)."]}}